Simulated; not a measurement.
{"material": "P6₃/mmc AgAlO₂(10-10) on P6₃/mmc AgCoO₂(10-10)", "family": "junctions of semiconductors and insulators", "design": {"substrate": "AgCoO2", "film": "AgAlO2", "fit": 1}, "method": "One abrupt interface between two stoichiometric slabs in vacuum, at 0 K, with the film strained to the substrate. Indices are on the axes of each space group's standard setting. Each crystal was relaxed beforehand in r²SCAN+rVV10 in VASP. The learned potential PET-MAD ranked its faces and endings, and with D3 chose the arrangement, and but for magnetic metals and some other magnets set the film's thinning and inner displacements and each slab's far face, which DFT holds as they are. r²SCAN+rVV10 in our DFT code (PAW, 480 eV, dipole correction) relaxed up to 6 Å on each side of the interface, and the same atoms of each slab alone, for up to three pairs of endings. The values are those of the pair with the highest work of separation less the cost of its two cuts, which is the potential's less what the bare slabs gain in DFT. Band edges are those of the unstrained bulk crystals in HSE06, plus any spin–orbit shift from r²SCAN in VASP, lined up by the atoms' potentials in each slab's middle, and followed to the interface along any field there.", "check_against_measurements": {"summary": "The valence offsets were compared with published measurements on 103 pairs, whatever face was measured, and the conduction offsets on 40, many of them derived from measured gaps. They were 0.91 and 0.93 eV off (root mean square). Half of the valence offsets were within 0.38 eV, but 19 missed by over 1 eV, and the worst by 3.9 eV. Sorted afterwards, those with a face that is said to be made neutral by a partly filled plane, or with a warning of a field, did no better than predicting no change, and those with a gap of over 6 eV were about 1.2 eV off. The work and the dipole are unchecked. About a fifth of the library was added after this comparison: most of its magnets, ordered alloys and semimetals, every crystal of over 24 atoms, and those with Pr, Nd or a noble gas.", "properties": {"valence offset": {"bar": "missed, with a mean error in a change of 0.92 eV, against a bar of 0.35 and 1.76 for predicting no change", "least_change_taken_as_resolved": "0.95 eV"}, "conduction offset": {"bar": "missed, with a mean error in a change of 0.70 eV, against a bar of 0.35 and 1.42 for predicting no change", "least_change_taken_as_resolved": "0.95 eV"}}}, "warnings": ["Nothing tests how far the two crystals would react in time, or whether this interface could be grown. Other faces, endings or oxygen contents can give very different values."], "substrate": {"formula": "AgCoO2", "space_group": "P6_3/mmc", "lattice_lengths_A": [2.853, 2.853, 12.242], "face": "(10-10)", "cells_in_the_ending": 1, "outer_planes_before_relaxing": "AgO₂, Co₂ at 0.8 Å, AgO₂ at 1.6 Å, AgO₂ at 2.5 Å", "on_the_relaxed_bare_face": "each element's outermost atom lies at a depth of 0.0 Å for Ag, 0.1 Å for O and 0.9 Å for Co", "hse06_gap_eV": 2.8, "r2scan_rvv10_gap_without_spin_orbit_coupling_eV": 1.12, "spin_orbit_coupling_included": true, "bare_ionisation_energy_eV": 6.6, "bare_electron_affinity_eV": 3.8}, "film": {"formula": "AgAlO2", "space_group": "P6_3/mmc", "lattice_lengths_A": [2.869, 2.869, 12.224], "face": "(10-10)", "cells_in_the_ending": 1, "outer_planes_before_relaxing": "AgO₂, Al₂ at 0.8 Å, AgO₂ at 1.7 Å, AgO₂ at 2.5 Å", "on_the_relaxed_bare_face": "each element's outermost atom lies at a depth of 0.0 Å for Ag, 0.2 Å for O and 1.0 Å for Al", "note": "The lattice lengths are the unstrained crystal's, and the bare levels the strained film's.", "hse06_gap_eV": 2.88, "r2scan_rvv10_gap_without_spin_orbit_coupling_eV": 1.92, "spin_orbit_coupling_included": true, "bare_ionisation_energy_eV": 6.54, "bare_electron_affinity_eV": 3.66}, "fit": "1 cell of AgAlO₂(10-10) on 1 of AgCoO₂(10-10), with [1-210] along [1-210], in 34.9 Å² and 136 atoms; the film is strained by +0.1% and −0.6% in the plane and +0.3% along its normal", "values": {"valence_offset_eV": 0.01, "conduction_offset_eV": 0.09, "work_of_separation_J_per_m2": 2.84, "shortest_distance_across_A": 1.9, "interface_dipole_eV": -0.05, "alignment": "between types I and II, as the two valence edges are nearly level"}, "standard_errors": {}, "definitions": {"valence_offset_eV": "The film's valence edge less the substrate's.", "conduction_offset_eV": "The film's conduction edge less the substrate's.", "work_of_separation_J_per_m2": "The energy to part the interface into two relaxed slabs, with the film still strained.", "shortest_distance_across_A": "The shortest distance between an atom of the substrate and one of the film.", "interface_dipole_eV": "How far joining raises the film's levels against the substrate's, from where a common vacuum level puts them."}, "search": ["the learned potential PET-MAD, with D3's dispersion, relaxed 32 placings, and has a work of separation of 2.71 J/m² for this one", "AgCoO₂ ends, before relaxing and in one cell of its face, in AgO₂, Co₂ at 0.8 Å, AgO₂ at 1.6 Å, AgO₂ at 2.5 Å", "AgAlO₂ ends, before relaxing and in one cell of its face, in AgO₂, Al₂ at 0.8 Å, AgO₂ at 1.7 Å, AgO₂ at 2.5 Å"], "other_endings": [], "bonding": "shortest distance across 1.90 Å (Al–O, the film's atom first); contacts within 1.17 times their covalent radii and 0.7 Å of both atoms' shortest: Al–O 5.7 per nm² at 1.90 Å, O–Co 5.7 per nm² at 1.92 Å, Ag–Ag 11.5 per nm² at 2.84–2.87 Å", "structure": {"cell_A": [[2.853, 0.0, 0.0], [0.0, 12.242, 0.0], [0.0, 0.0, 56.0]], "symbols": "Ag O O Co Co Ag O O Ag O O Co Co Ag O O Ag O O Co Co Ag O O Ag O O Co Co Ag O O Ag O O Co Co Ag O O Ag O O Co Co Ag O O Ag O O Co Co Ag O O Ag O O Co Co Ag O O Ag O O Co Co Ag O O Ag O O Al Al Ag O O Ag O O Al Al Ag O O Ag O O Al Al Ag O O Ag O O Al Al Ag O O Ag O O Al Al Ag O O Ag O O Al Al Ag O O Ag O O Al Al Ag O O Ag O O Al Al Ag O O", "substrate_atoms": 72, "positions_from_the_learned_potential_A": [[1.43, 3.07, 7.27], [1.42, 0.99, 7.35], [1.43, 5.14, 7.35], [2.85, 0.13, 8.15], [0.0, 6.0, 8.15], [1.43, 9.18, 8.86], [1.42, 11.29, 8.89], [1.43, 7.08, 8.89], [0.0, 3.06, 9.74], [2.85, 0.92, 9.8], [0.0, 5.2, 9.79], [1.42, 12.21, 10.59], [1.43, 6.15, 10.58], [0.0, 9.18, 11.37], [0.0, 11.28, 11.4], [0.0, 7.09, 11.41], [1.43, 3.06, 12.21], [1.43, 0.94, 12.22], [1.43, 5.18, 12.22], [0.0, 0.0, 13.04], [0.0, 6.12, 13.04], [1.43, 9.18, 13.87], [1.43, 11.28, 13.87], [1.43, 7.08, 13.87], [0.0, 3.06, 14.69], [0.0, 0.96, 14.69], [0.0, 5.16, 14.69], [1.43, 0.0, 15.51], [1.43, 6.12, 15.51], [2.85, 9.18, 16.34], [2.85, 11.28, 16.34], [2.85, 7.08, 16.34], [1.43, 3.06, 17.16], [1.43, 0.96, 17.16], [1.43, 5.16, 17.16], [0.0, 0.0, 17.98], [0.0, 6.12, 17.98], [1.43, 9.18, 18.81], [1.43, 11.28, 18.81], [1.43, 7.08, 18.81], [0.0, 3.06, 19.63], [0.0, 0.96, 19.63], [0.0, 5.16, 19.63], [1.43, 0.0, 20.46], [1.43, 6.12, 20.46], [2.85, 9.18, 21.28], [2.85, 11.28, 21.28], [2.85, 7.08, 21.28], [1.43, 3.06, 22.1], [1.43, 0.96, 22.1], [1.43, 5.16, 22.1], [0.0, 0.0, 22.93], [0.0, 6.12, 22.93], [1.43, 9.18, 23.74], [1.43, 11.28, 23.74], [1.43, 7.08, 23.74], [0.0, 3.06, 24.57], [0.0, 0.96, 24.57], [0.0, 5.16, 24.57], [1.43, 0.0, 25.39], [1.43, 6.12, 25.39], [0.0, 9.18, 26.2], [0.0, 11.29, 26.21], [0.0, 7.07, 26.21], [1.43, 3.06, 27.03], [1.43, 0.95, 27.03], [1.43, 5.17, 27.03], [0.0, 12.24, 27.85], [2.85, 6.12, 27.85], [1.43, 9.18, 28.65], [1.43, 11.29, 28.68], [1.43, 7.08, 28.68], [1.43, 9.19, 48.73], [1.43, 11.3, 48.55], [1.43, 7.09, 48.55], [0.0, 12.04, 47.71], [0.0, 6.35, 47.71], [1.43, 3.07, 47.01], [1.43, 0.94, 47.01], [1.43, 5.2, 47.01], [0.0, 9.19, 46.13], [0.0, 11.29, 46.02], [0.0, 7.09, 46.02], [1.43, 0.04, 45.25], [1.43, 6.11, 45.26], [0.0, 3.07, 44.47], [0.0, 0.98, 44.44], [0.0, 5.16, 44.44], [1.43, 9.19, 43.62], [1.43, 11.31, 43.6], [1.43, 7.08, 43.6], [0.0, 0.01, 42.77], [0.0, 6.13, 42.78], [1.43, 3.07, 41.95], [1.43, 0.97, 41.94], [1.43, 5.18, 41.95], [0.0, 9.19, 41.11], [0.0, 11.3, 41.11], [0.0, 7.09, 41.11], [1.43, 0.01, 40.28], [1.43, 6.13, 40.28], [0.0, 3.07, 39.45], [0.0, 0.97, 39.45], [0.0, 5.18, 39.46], [1.43, 9.19, 38.62], [1.43, 11.3, 38.62], [1.43, 7.09, 38.62], [0.0, 0.01, 37.79], [0.0, 6.13, 37.79], [1.43, 3.07, 36.96], [1.43, 0.97, 36.96], [1.43, 5.18, 36.96], [0.0, 9.19, 36.13], [0.0, 11.3, 36.13], [0.0, 7.09, 36.13], [1.43, 0.01, 35.3], [1.43, 6.13, 35.3], [0.0, 3.07, 34.47], [0.0, 0.97, 34.47], [0.0, 5.18, 34.47], [1.43, 9.19, 33.64], [1.43, 11.3, 33.64], [1.43, 7.09, 33.64], [0.0, 0.01, 32.81], [0.0, 6.13, 32.82], [1.43, 3.07, 31.98], [1.43, 0.97, 31.98], [1.43, 5.17, 31.99], [0.0, 9.19, 31.15], [0.0, 11.29, 31.15], [0.0, 7.09, 31.15], [1.43, 0.01, 30.33], [1.43, 6.13, 30.33], [0.0, 3.07, 29.48], [0.0, 0.96, 29.51], [2.85, 5.17, 29.52]], "relaxed_positions_A": [[1.43, 3.07, 7.27], [1.42, 0.99, 7.35], [1.43, 5.14, 7.35], [2.85, 0.13, 8.15], [0.0, 6.0, 8.15], [1.43, 9.18, 8.86], [1.42, 11.29, 8.89], [1.43, 7.08, 8.89], [0.0, 3.06, 9.74], [2.85, 0.92, 9.8], [0.0, 5.2, 9.79], [1.42, 12.21, 10.59], [1.43, 6.15, 10.58], [0.0, 9.18, 11.37], [0.0, 11.28, 11.4], [0.0, 7.09, 11.41], [1.43, 3.06, 12.21], [1.43, 0.94, 12.22], [1.43, 5.18, 12.22], [0.0, 0.0, 13.04], [0.0, 6.12, 13.04], [1.43, 9.18, 13.87], [1.43, 11.28, 13.87], [1.43, 7.08, 13.87], [0.0, 3.06, 14.69], [0.0, 0.96, 14.69], [0.0, 5.16, 14.69], [1.43, 0.0, 15.51], [1.43, 6.12, 15.51], [2.85, 9.18, 16.34], [2.85, 11.28, 16.34], [2.85, 7.08, 16.34], [1.43, 3.06, 17.16], [1.43, 0.96, 17.16], [1.43, 5.16, 17.16], [0.0, 0.0, 17.98], [0.0, 6.12, 17.98], [1.43, 9.18, 18.81], [1.43, 11.28, 18.81], [1.43, 7.08, 18.81], [0.0, 3.06, 19.63], [0.0, 0.96, 19.63], [0.0, 5.16, 19.63], [1.43, 0.0, 20.46], [1.43, 6.12, 20.46], [2.85, 9.18, 21.28], [2.85, 11.28, 21.28], [2.85, 7.08, 21.28], [1.43, 3.06, 22.1], [1.43, 0.96, 22.1], [1.43, 5.16, 22.1], [0.0, 0.0, 22.93], [0.0, 6.12, 22.93], [1.43, 9.18, 23.74], [1.43, 11.29, 23.75], [1.43, 7.08, 23.75], [0.0, 3.06, 24.56], [0.0, 0.96, 24.57], [0.0, 5.17, 24.57], [1.43, 0.0, 25.39], [1.43, 6.12, 25.39], [0.0, 9.18, 26.2], [0.0, 11.29, 26.21], [0.0, 7.08, 26.21], [1.43, 3.06, 27.02], [1.43, 0.96, 27.03], [1.43, 5.17, 27.04], [0.0, 12.24, 27.86], [2.85, 6.12, 27.86], [1.43, 9.18, 28.65], [1.43, 11.28, 28.69], [1.43, 7.09, 28.69], [1.43, 9.19, 48.74], [1.43, 11.3, 48.55], [1.43, 7.08, 48.55], [0.0, 12.04, 47.71], [0.0, 6.34, 47.72], [1.43, 3.07, 47.02], [1.43, 0.94, 47.01], [1.43, 5.2, 47.02], [0.0, 9.19, 46.13], [0.0, 11.29, 46.02], [0.0, 7.09, 46.03], [1.43, 0.03, 45.26], [1.43, 6.11, 45.26], [0.0, 3.07, 44.47], [0.0, 0.98, 44.44], [0.0, 5.16, 44.45], [1.43, 9.19, 43.62], [1.43, 11.31, 43.6], [1.43, 7.08, 43.6], [0.0, 0.01, 42.78], [0.0, 6.13, 42.78], [1.43, 3.07, 41.95], [1.43, 0.96, 41.95], [1.43, 5.18, 41.95], [0.0, 9.19, 41.12], [0.0, 11.3, 41.12], [0.0, 7.09, 41.12], [1.43, 0.01, 40.29], [1.43, 6.13, 40.29], [0.0, 3.07, 39.46], [0.0, 0.96, 39.46], [0.0, 5.18, 39.46], [1.43, 9.19, 38.62], [1.43, 11.3, 38.62], [1.43, 7.09, 38.63], [0.0, 0.01, 37.79], [0.0, 6.13, 37.8], [1.43, 3.07, 36.97], [1.43, 0.96, 36.96], [1.43, 5.18, 36.97], [0.0, 9.19, 36.13], [0.0, 11.3, 36.13], [0.0, 7.09, 36.13], [1.43, 0.01, 35.3], [1.43, 6.13, 35.3], [0.0, 3.07, 34.47], [0.0, 0.97, 34.47], [0.0, 5.17, 34.48], [1.43, 9.19, 33.64], [1.43, 11.29, 33.64], [1.43, 7.09, 33.65], [0.0, 0.01, 32.81], [0.0, 6.13, 32.82], [1.43, 3.07, 31.98], [1.43, 0.96, 31.99], [1.43, 5.17, 31.99], [0.0, 9.19, 31.14], [0.0, 11.29, 31.16], [0.0, 7.09, 31.16], [1.43, 0.01, 30.32], [1.43, 6.12, 30.33], [0.0, 3.07, 29.48], [0.0, 0.97, 29.52], [2.85, 5.16, 29.52]], "largest_force_eV_per_A": 0.058}, "run_times": ["structure search with the learned potential PET-MAD and D3 (136 atoms): 304 s on 16 vCPUs (AMD EPYC).", "r²SCAN+rVV10 potentials and edges of a bulk crystal in our DFT code, 2 runs (8 atoms): 3 to 4 s each on 16 vCPUs (AMD EPYC).", "HSE06 band edges of a bulk crystal in our DFT code, 2 runs (8 atoms): 8 to 9 s each on 16 vCPUs (AMD EPYC).", "r²SCAN+rVV10 relaxation of a slab in our DFT code, 3 runs (64 to 136 atoms): 138 to 356 s each on 16 vCPUs (Intel Xeon).", "r²SCAN+rVV10 single point of a slab in our DFT code, 3 runs (64 to 136 atoms): 37 to 219 s each on 16 vCPUs (Intel Xeon)."]}